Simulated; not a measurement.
{"material": "P2₁2₁2₁ Rb₂Se₅(001) on P4₂/mnm MgF₂(110)", "family": "junctions of semiconductors and insulators", "design": {"substrate": "MgF2", "film": "Rb2Se5", "fit": 1}, "method": "Our DFT code. r²SCAN+rVV10 with PAW at 480 eV and a dipole correction, on two stoichiometric slabs that meet at one interface, in vacuum. A metal's slab is about 12 Å thick, and another's about 18 to 22 Å, or less in the densest crystals. The learned potential PET-MAD, with D3, thins the strained film, relaxes each slab's far face, and searches the placings of a few stored endings. It moves a magnetic metal, and some other magnets, only as a whole, and those thin as a usual metal does. For up to three pairs of endings, DFT then relaxes up to 6 Å on each side of the interface, with the rest of the film rigid, and the same atoms of each slab alone. The values are those of the pair with the highest work of separation less the cost of its two cuts, which is the potential's less what the bare slabs gain in DFT. Band edges are the unstrained bulk crystals' in HSE06, plus spin–orbit shifts from r²SCAN in VASP where an element is as heavy as Cu (in a magnet, only with Se, Br, Te or I). They are lined up by the atoms' potentials in each slab's middle, and followed to the interface along any field there. Where a metal's carriers enter r²SCAN's own bands, they are read just behind the relaxed atoms. The crystals were relaxed once beforehand in VASP's r²SCAN+rVV10, and PET-MAD ranked their faces.", "check_against_measurements": {"summary": "The valence offsets were compared with published measurements on 103 pairs, whatever face was measured, and the conduction offsets on 40, many of them derived from measured gaps. They were 0.91 and 0.93 eV off (root mean square). Half of the valence offsets were within 0.38 eV, but 19 missed by over 1 eV, and the worst by 3.9 eV. Sorted afterwards, those with a face that is said to be made neutral by a partly filled plane, or with a warning of a field, did no better than predicting no change, and those with a gap of over 6 eV were about 1.2 eV off. The work and the dipole are unchecked. About a fifth of the library was added after this comparison: most of its magnets, ordered alloys and semimetals, every crystal of over 24 atoms, and those with Pr, Nd or a noble gas.", "properties": {"valence offset": {"bar": "missed, with a mean error in a change of 0.92 eV, against a bar of 0.35 and 1.76 for predicting no change", "least_change_taken_as_resolved": "0.95 eV"}, "conduction offset": {"bar": "missed, with a mean error in a change of 0.70 eV, against a bar of 0.35 and 1.42 for predicting no change", "least_change_taken_as_resolved": "0.95 eV"}}}, "no_result": "The band edges of bulk Rb₂Se₅ couldn't be calculated, so no DFT was run on the interface. The electrons did not reach self-consistency.", "run_times": ["r²SCAN+rVV10 potentials and edges of a bulk crystal in our DFT code, 2 runs (6 to 28 atoms): 3 to 22 s each on 16 vCPUs (AMD EPYC).", "HSE06 band edges of a bulk crystal in our DFT code (6 atoms): 5 s on 16 vCPUs (Intel Xeon).", "HSE06 band edges of a bulk crystal in our DFT code (28 atoms): 33 s on 60 vCPUs (AMD EPYC).", "a step, with no result: 577 s on 16 vCPUs (AMD EPYC).", "structure search with the learned potential PET-MAD and D3 (264 atoms): 541 s on 16 vCPUs (AMD EPYC)."]}